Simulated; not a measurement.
{"series": "Thermal ALD from IrF6 and N2H4", "what_changes": "the film or its face", "about": "These values are gathered from the members' own records, and the series may have further members that aren't given here. A pair of members is compared in the methods that have both. The methods disagree on it if two put it in opposite orders, each by more than any stated margin, and it's otherwise too close to tell if one is within that margin. Signs are counted likewise. A percentage is null where the mean size is within the margin. Agreement between methods doesn't show that they're right.", "quantities": [{"quantity": "the lowest temperature at which the film grows, limited or not, in K", "methods_and_checks": ["Our own mean-field simulations of thermal ALD on one face of the film, every 25 °C from 50 to 650 °C, with rate constants from plane-wave DFT: rev-vdW-DF2's structures and vibrations, and each functional's single points. Doses are 10 Pa of the precursor for 2 s and 100 Pa of each co-reactant for 10 s. optB88-vdW is close kin to rev-vdW-DF2, and RPBE has no dispersion, which can give a molecule a false barrier to landing. The model has only the film's own surface and buries free carbon only where a quantity says so, so it can miss the decomposition that ends a real window. It assumes that by-products never return, so that an uphill cycle can run, that a dose of Si or B limits itself, and that just one layer of a compound film can react in a cycle, and mixes freely. It also assumes that H and a co-reactant's own species don't crowd the precursor's, though in DFT's layers they do. Many windows rest on that, so a note gives rev-vdW-DF2's value with shared crowding where it differs. Each cycle has its own list of steps, whose choice can change a carbon-bearing precursor's growth hundreds of times, and decide whether there is any. A full layer can jam, since a step's products need their whole size in it, which can give a false lack of growth. Growth can be very sensitive to those sizes: making one residue 7% smaller cut one cycle's a hundredfold, and giving fragments that differ only in H their own sizes, in place of one, moved some onsets by over 200 K, in several functionals alike. Growth counts as the film's where it's near its composition, the precursor doesn't go on depositing with its residues, and no one foreign solid stays favoured, with over one atom a nm² of its foreign elements on the face, through all the doses (in unlimited growth, the precursor's) of the last cycle, or of most of the last ones where they swing. One usually is after some dose, so a real film may be impure. Growth doesn't count as self-limited where a longer dose of the precursor, or of a co-reactant with Al or Zn, was found to raise the deposit steeply, to several layers. All four functionals put every checked deposition from a halide, a carbonyl or RuO4 too far uphill, by about half of its enthalpy's mean size, so a lack of growth, or etching, may be false even where they agree. This model missed our pass mark against published processes (70% of each outcome right, and temperatures within 50 K, better than guessing their median and 75% in order). So did an earlier version, whose cases guided its changes. It ran at its own doses, on flat faces, and is fitted to no case, but wasn't built blind to any. Growth counted, self-limited or not, at any temperature that the paper tried, unless one foreign solid stayed favoured. The figures are rev-vdW-DF2's. Its new cases are too few for a pass. Of 6 processes that grew the metal, it grew it in 3, but all of those are just old cases with one more dose. In 6 that grew an oxide or a nitride, it grew no metal, but nothing else either. For 7 precursors, its temperatures of decomposition were a mean 219 K from the published ones (42% of the absolute temperature; +162 K with its sign), or 120 K (23%; +40 K) if their carbon can become graphite, against 85 K for guessing their median. Many of the published ones are only upper bounds, and one is disputed. On the old cases, which are no test of the changes, it grew the metal in 19 of the 24 that did (RPBE in 4, and rev-vdW-DF2 in 2 if every adsorbate crowds every other), and wrongly in 3 of the 11 that didn't. It was off by 78 K (16%; +58 K) in 18 lowest reported temperatures of growth, against 47 K for guessing, and by 267 K (50%; +255 K) in 8 of decomposition, or 126 K (24%; +37 K) with graphite, against 86 K. Temperatures outside 50 to 650 °C count as those ends, and without graphite 9 of the 15 precursors didn't decompose below 650 °C. Most of the processes that grew the metal burn the ligands of Ru, Rh or Ir, and none confirms the model's growth from a chloride, or of a silicide or an aluminide. The model also missed our pass mark on published processes for Co, Cu, Ni, Pt, W and four nitrides, with no silicide or aluminide among them. They were listed beforehand, but the model was then changed after runs on closely related cycles, and a few weren't calculated. In rev-vdW-DF2 it grew the metal in 13 of 15 that did (7 if every adsorbate crowds every other, and 4 in RPBE), though two of those were only a Cu precursor's own decomposition. The count stayed at 13 until more of nitrogen's steps were added, which made it 14, but that came after these results had been seen, so the gain is no test. It grew the metal in just 2 of 12 more that had been set aside as poorer tests. It grew a conducting nitride in 2 of 10 that did, and only from 450 °C. Of 28 that gave an oxide, another nitride or nothing, it wrongly grew the conductor in 11 (4 with that crowding), and nothing in 14. With O₂ or O₃ as the only co-reactant, all 12 processes of Co, Cu, Ni and W really gave oxides, but it gave the metal in 7. It was off by a mean 122 K (23% of the absolute temperature; +89 K with its sign) in 11 lowest reported temperatures of growth, most of all on the nitrides, against 79 K for guessing their median. In 11 temperatures of decomposition, many only bounds and none on Cu or Ni, it was off by 264 K (51%; +264 K), or 135 K (26%; +84 K) with graphite, against 66 K. Those figures count as 650 °C the 2 that didn't grow below that, and the 7 that didn't decompose (1 with graphite)."], "members": [{"member": "Ir(100)", "note": "None up to 923 K in rev-vdW-DF2, r²SCAN+rVV10, optB88-vdW and RPBE. IrF4 leaves as fast as its vapour pressure in the model allows at 50 °C in r²SCAN+rVV10; 50 °C in optB88-vdW. That rate is an upper bound, and the pressure can be several powers of ten off, so any etching, onset or end of growth there is unsure. Whether the film grows up to 400 °C in rev-vdW-DF2 is reversed if a metal atom can join or leave the film with one halogen, as at a kink."}, {"member": "Ir(111)", "note": "None up to 923 K in RPBE. With shared crowding, 823 K. IrF4 leaves as fast as its vapour pressure in the model allows at 75 °C in r²SCAN+rVV10; 50 °C in optB88-vdW. That rate is an upper bound, and the pressure can be several powers of ten off, so any etching, onset or end of growth there is unsure. Up to 400 °C the film is etched as IrF4 in only some functionals (350 to 400 °C in RPBE), so that may be their error. Whether the film grows up to 400 °C in rev-vdW-DF2 is reversed if a metal atom can join or leave the film with one halogen, as at a kink. Near or below the simulated amounts of NH*, DFT's layers rebuild the face or react, so their saturation is unsure, and a real face may go on reacting.", "rev-vdW-DF2": 773.0, "r²SCAN+rVV10": 823.0, "optB88-vdW": 748.0}, {"member": "Ir(211)", "note": "None up to 923 K in RPBE. Perhaps lower in rev-vdW-DF2, r²SCAN+rVV10 and optB88-vdW. With shared crowding, none. In the model all sites are alike, and each fragment and top has the best place that was found, so on this face every site can act as the step's edge, and the terraces have no paths of their own. IrF4 leaves as fast as its vapour pressure in the model allows at 50 to 75 °C in r²SCAN+rVV10; 50 °C in optB88-vdW. That rate is an upper bound, and the pressure can be several powers of ten off, so any etching, onset or end of growth there is unsure. ", "rev-vdW-DF2": 323.0, "r²SCAN+rVV10": 323.0, "optB88-vdW": 323.0}], "agreement": {"margin": 25.0, "all methods": {"on_each_member's_sign": {"agree": 2, "disagree": 0}, "on_each_pair's_order": {"agree": 1, "disagree": 0}}, "r²SCAN+rVV10 against rev-vdW-DF2": {"on_each_member's_sign": {"agree": 2, "disagree": 0}, "on_each_pair's_order": {"agree": 1, "disagree": 0}, "mean_difference": 25.0, "mean_absolute_difference_as_percent_of_the_mean_size": 4.6, "mean_absolute_difference_in_changes_between_members_as_percent_of_their_mean_size": 11.1}, "optB88-vdW against rev-vdW-DF2": {"on_each_member's_sign": {"agree": 2, "disagree": 0}, "on_each_pair's_order": {"agree": 1, "disagree": 0}, "mean_difference": -12.5, "mean_absolute_difference_as_percent_of_the_mean_size": 2.3, "mean_absolute_difference_in_changes_between_members_as_percent_of_their_mean_size": 5.6}}}, {"quantity": "the width of the film's window of self-limited growth up to 400 °C, in K (25 for each temperature in it)", "methods_and_checks": ["Our own mean-field simulations of thermal ALD on one face of the film, every 25 °C from 50 to 650 °C, with rate constants from plane-wave DFT: rev-vdW-DF2's structures and vibrations, and each functional's single points. Doses are 10 Pa of the precursor for 2 s and 100 Pa of each co-reactant for 10 s. optB88-vdW is close kin to rev-vdW-DF2, and RPBE has no dispersion, which can give a molecule a false barrier to landing. The model has only the film's own surface and buries free carbon only where a quantity says so, so it can miss the decomposition that ends a real window. It assumes that by-products never return, so that an uphill cycle can run, that a dose of Si or B limits itself, and that just one layer of a compound film can react in a cycle, and mixes freely. It also assumes that H and a co-reactant's own species don't crowd the precursor's, though in DFT's layers they do. Many windows rest on that, so a note gives rev-vdW-DF2's value with shared crowding where it differs. Each cycle has its own list of steps, whose choice can change a carbon-bearing precursor's growth hundreds of times, and decide whether there is any. A full layer can jam, since a step's products need their whole size in it, which can give a false lack of growth. Growth can be very sensitive to those sizes: making one residue 7% smaller cut one cycle's a hundredfold, and giving fragments that differ only in H their own sizes, in place of one, moved some onsets by over 200 K, in several functionals alike. Growth counts as the film's where it's near its composition, the precursor doesn't go on depositing with its residues, and no one foreign solid stays favoured, with over one atom a nm² of its foreign elements on the face, through all the doses (in unlimited growth, the precursor's) of the last cycle, or of most of the last ones where they swing. One usually is after some dose, so a real film may be impure. Growth doesn't count as self-limited where a longer dose of the precursor, or of a co-reactant with Al or Zn, was found to raise the deposit steeply, to several layers. All four functionals put every checked deposition from a halide, a carbonyl or RuO4 too far uphill, by about half of its enthalpy's mean size, so a lack of growth, or etching, may be false even where they agree. This model missed our pass mark against published processes (70% of each outcome right, and temperatures within 50 K, better than guessing their median and 75% in order). So did an earlier version, whose cases guided its changes. It ran at its own doses, on flat faces, and is fitted to no case, but wasn't built blind to any. Growth counted, self-limited or not, at any temperature that the paper tried, unless one foreign solid stayed favoured. The figures are rev-vdW-DF2's. Its new cases are too few for a pass. Of 6 processes that grew the metal, it grew it in 3, but all of those are just old cases with one more dose. In 6 that grew an oxide or a nitride, it grew no metal, but nothing else either. For 7 precursors, its temperatures of decomposition were a mean 219 K from the published ones (42% of the absolute temperature; +162 K with its sign), or 120 K (23%; +40 K) if their carbon can become graphite, against 85 K for guessing their median. Many of the published ones are only upper bounds, and one is disputed. On the old cases, which are no test of the changes, it grew the metal in 19 of the 24 that did (RPBE in 4, and rev-vdW-DF2 in 2 if every adsorbate crowds every other), and wrongly in 3 of the 11 that didn't. It was off by 78 K (16%; +58 K) in 18 lowest reported temperatures of growth, against 47 K for guessing, and by 267 K (50%; +255 K) in 8 of decomposition, or 126 K (24%; +37 K) with graphite, against 86 K. Temperatures outside 50 to 650 °C count as those ends, and without graphite 9 of the 15 precursors didn't decompose below 650 °C. Most of the processes that grew the metal burn the ligands of Ru, Rh or Ir, and none confirms the model's growth from a chloride, or of a silicide or an aluminide. The model also missed our pass mark on published processes for Co, Cu, Ni, Pt, W and four nitrides, with no silicide or aluminide among them. They were listed beforehand, but the model was then changed after runs on closely related cycles, and a few weren't calculated. In rev-vdW-DF2 it grew the metal in 13 of 15 that did (7 if every adsorbate crowds every other, and 4 in RPBE), though two of those were only a Cu precursor's own decomposition. The count stayed at 13 until more of nitrogen's steps were added, which made it 14, but that came after these results had been seen, so the gain is no test. It grew the metal in just 2 of 12 more that had been set aside as poorer tests. It grew a conducting nitride in 2 of 10 that did, and only from 450 °C. Of 28 that gave an oxide, another nitride or nothing, it wrongly grew the conductor in 11 (4 with that crowding), and nothing in 14. With O₂ or O₃ as the only co-reactant, all 12 processes of Co, Cu, Ni and W really gave oxides, but it gave the metal in 7. It was off by a mean 122 K (23% of the absolute temperature; +89 K with its sign) in 11 lowest reported temperatures of growth, most of all on the nitrides, against 79 K for guessing their median. In 11 temperatures of decomposition, many only bounds and none on Cu or Ni, it was off by 264 K (51%; +264 K), or 135 K (26%; +84 K) with graphite, against 66 K. Those figures count as 650 °C the 2 that didn't grow below that, and the 7 that didn't decompose (1 with graphite)."], "members": [{"member": "Ir(100)", "note": "IrF4 leaves as fast as its vapour pressure in the model allows at 50 °C in r²SCAN+rVV10; 50 °C in optB88-vdW. That rate is an upper bound, and the pressure can be several powers of ten off, so any etching, onset or end of growth there is unsure. Whether the film grows up to 400 °C in rev-vdW-DF2 is reversed if a metal atom can join or leave the film with one halogen, as at a kink.", "rev-vdW-DF2": 0.0, "r²SCAN+rVV10": 0.0, "optB88-vdW": 0.0, "RPBE": 0.0}, {"member": "Ir(111)", "note": "IrF4 leaves as fast as its vapour pressure in the model allows at 75 °C in r²SCAN+rVV10; 50 °C in optB88-vdW. That rate is an upper bound, and the pressure can be several powers of ten off, so any etching, onset or end of growth there is unsure. Up to 400 °C the film is etched as IrF4 in only some functionals (350 to 400 °C in RPBE), so that may be their error. Whether the film grows up to 400 °C in rev-vdW-DF2 is reversed if a metal atom can join or leave the film with one halogen, as at a kink. Near or below the simulated amounts of NH*, DFT's layers rebuild the face or react, so their saturation is unsure, and a real face may go on reacting.", "rev-vdW-DF2": 0.0, "r²SCAN+rVV10": 0.0, "optB88-vdW": 0.0, "RPBE": 0.0}, {"member": "Ir(211)", "note": "With shared crowding, 0 K. In the model all sites are alike, and each fragment and top has the best place that was found, so on this face every site can act as the step's edge, and the terraces have no paths of their own. IrF4 leaves as fast as its vapour pressure in the model allows at 50 to 75 °C in r²SCAN+rVV10; 50 °C in optB88-vdW. That rate is an upper bound, and the pressure can be several powers of ten off, so any etching, onset or end of growth there is unsure. ", "rev-vdW-DF2": 100.0, "r²SCAN+rVV10": 75.0, "optB88-vdW": 50.0, "RPBE": 0.0}], "agreement": {"margin": 25.0, "all methods but RPBE": {"on_each_member's_sign": {"agree": 1, "disagree": 0, "too_close_to_tell": 2}, "on_each_pair's_order": {"agree": 2, "disagree": 0, "too_close_to_tell": 1}}, "all methods": {"on_each_member's_sign": {"agree": 0, "disagree": 0, "too_close_to_tell": 3}, "on_each_pair's_order": {"agree": 0, "disagree": 0, "too_close_to_tell": 3}}, "r²SCAN+rVV10 against rev-vdW-DF2": {"on_each_member's_sign": {"agree": 1, "disagree": 0, "too_close_to_tell": 2}, "on_each_pair's_order": {"agree": 2, "disagree": 0, "too_close_to_tell": 1}, "mean_difference": -8.33, "mean_absolute_difference_as_percent_of_the_mean_size": 25.0, "mean_absolute_difference_in_changes_between_members_as_percent_of_their_mean_size": 25.0}, "optB88-vdW against rev-vdW-DF2": {"on_each_member's_sign": {"agree": 1, "disagree": 0, "too_close_to_tell": 2}, "on_each_pair's_order": {"agree": 2, "disagree": 0, "too_close_to_tell": 1}, "mean_difference": -16.7, "mean_absolute_difference_as_percent_of_the_mean_size": 50.0, "mean_absolute_difference_in_changes_between_members_as_percent_of_their_mean_size": 50.0}, "RPBE against rev-vdW-DF2": {"on_each_member's_sign": {"agree": 0, "disagree": 0, "too_close_to_tell": 3}, "on_each_pair's_order": {"agree": 0, "disagree": 0, "too_close_to_tell": 3}, "mean_difference": -33.3, "mean_absolute_difference_as_percent_of_the_mean_size": 100.0, "mean_absolute_difference_in_changes_between_members_as_percent_of_their_mean_size": 100.0}}}]}